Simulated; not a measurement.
{"material": "Fd-3m Ge(111) on P-1 Bi₄O₇(010)", "family": "junctions of semiconductors and insulators", "design": {"substrate": "Bi4O7", "film": "Ge", "fit": 1}, "method": "One abrupt interface between two stoichiometric slabs in vacuum, at 0 K, with the film strained to the substrate. Indices are on the axes of each space group's standard setting. Each crystal was relaxed beforehand in r²SCAN+rVV10 in VASP. The learned potential PET-MAD ranked its faces and endings, and with D3 chose the arrangement, and but for magnetic metals and some other magnets set the film's thinning and inner displacements and each slab's far face, which DFT holds as they are. r²SCAN+rVV10 in our DFT code (PAW, 480 eV, dipole correction) relaxed up to 6 Å on each side of the interface, and the same atoms of each slab alone, for up to three pairs of endings. The values are those of the pair with the highest work of separation less the cost of its two cuts, which is the potential's less what the bare slabs gain in DFT. Band edges are those of the unstrained bulk crystals in HSE06, plus any spin–orbit shift from r²SCAN in VASP, lined up by the atoms' potentials in each slab's middle, and followed to the interface along any field there.", "check_against_measurements": {"summary": "The valence offsets were compared with published measurements on 103 pairs, whatever face was measured, and the conduction offsets on 40, many of them derived from measured gaps. They were 0.91 and 0.93 eV off (root mean square). Half of the valence offsets were within 0.38 eV, but 19 missed by over 1 eV, and the worst by 3.9 eV. Sorted afterwards, those with a face that is said to be made neutral by a partly filled plane, or with a warning of a field, did no better than predicting no change, and those with a gap of over 6 eV were about 1.2 eV off. The work and the dipole are unchecked. About a fifth of the library was added after this comparison: most of its magnets, ordered alloys and semimetals, every crystal of over 24 atoms, and those with Pr, Nd or a noble gas.", "properties": {"valence offset": {"bar": "missed, with a mean error in a change of 0.92 eV, against a bar of 0.35 and 1.76 for predicting no change", "least_change_taken_as_resolved": "0.95 eV"}, "conduction offset": {"bar": "missed, with a mean error in a change of 0.70 eV, against a bar of 0.35 and 1.42 for predicting no change", "least_change_taken_as_resolved": "0.95 eV"}}}, "known_limit": "Our DFT code often warns that a k-mesh, which is shifted off Γ, lacks the crystal's symmetry. For 107 bulk crystals with that warning, the HSE06 gaps were within 0.1 eV of VASP's. Its effect on the slabs is untested.", "warnings": ["Nothing tests how far the two crystals would react in time, or whether this interface could be grown. Other faces, endings or oxygen contents can give very different values."], "caution": "Some of these results are doubtful; see the notes after them.", "substrate": {"formula": "Bi4O7", "space_group": "P-1", "lattice_lengths_A": [6.724, 6.945, 7.801], "face": "(010)", "cells_in_the_ending": 1, "outer_planes_before_relaxing": "Bi₂, O₂ at 1.0 Å, O₂ at 1.3 Å, O₃ at 2.9 Å (the cut goes through a plane of Bi₄, and leaves it partly filled, with Bi₂)", "on_the_relaxed_bare_face": "each element's outermost atom lies at a depth of 0.0 Å for Bi and 0.8 Å for O", "hse06_gap_eV": 2.09, "r2scan_rvv10_gap_without_spin_orbit_coupling_eV": 1.45, "spin_orbit_coupling_included": true, "bare_ionisation_energy_eV": 4.87, "bare_electron_affinity_eV": 2.78}, "film": {"formula": "Ge", "space_group": "Fd-3m", "lattice_lengths_A": [5.658, 5.658, 5.658], "face": "(111)", "cells_in_the_ending": 1, "outer_planes_before_relaxing": "Ge, Ge at 0.8 Å", "note": "The lattice lengths are the unstrained crystal's, and the bare levels the strained film's.", "hse06_gap_eV": 0.67, "r2scan_rvv10_gap_without_spin_orbit_coupling_eV": 0.44, "spin_orbit_coupling_included": true, "bare_ionisation_energy_eV": 4.8, "bare_electron_affinity_eV": 4.13}, "fit": "4 cells of Ge(111) on 1 of Bi₄O₇(010), with [1-21] along [100], in 52.4 Å² and 148 atoms; the film is strained by −1.8% and −3.7% in the plane and +1.6% along its normal", "values": {"valence_offset_eV": 1.12, "conduction_offset_eV": -0.3, "work_of_separation_J_per_m2": 1.43, "shortest_distance_across_A": 1.77, "interface_dipole_eV": 1.04, "alignment": "straddling (type I), with the lower conduction edge in Ge and the higher valence edge in Ge"}, "standard_errors": {}, "definitions": {"valence_offset_eV": "The film's valence edge less the substrate's.", "conduction_offset_eV": "The film's conduction edge less the substrate's.", "work_of_separation_J_per_m2": "The energy to part the interface into two relaxed slabs, with the film still strained.", "shortest_distance_across_A": "The shortest distance between an atom of the substrate and one of the film.", "interface_dipole_eV": "How far joining raises the film's levels against the substrate's, from where a common vacuum level puts them."}, "search": ["the learned potential PET-MAD, with D3's dispersion, relaxed 32 placings of 2 pairs of endings, and has a work of separation of 1.50 J/m² for this one", "Bi₄O₇ ends, before relaxing and in one cell of its face, in Bi₂, O₂ at 1.0 Å, O₂ at 1.3 Å, O₃ at 2.9 Å (the cut goes through a plane of Bi₄, and leaves it partly filled, with Bi₂)", "Ge ends, before relaxing and in one cell of its face, in Ge, Ge at 0.8 Å", "the far face of Ge, away from the interface, is capped with hydrogen, which the count of atoms includes"], "other_endings": ["in the same DFT with Bi₄O₇ ending in another arrangement of the same planes, which ranks 1.04 J/m² behind: valence offset +0.77 eV, conduction offset −0.65 eV, dipole +0.70 eV and work of separation 0.33 J/m², with a bare ionisation energy of 4.86 eV for Bi₄O₇ and Ge–Bi nearest across (its joined cell's furthest atom, of Bi, moved 0.64 Å; less sure, for next to no gap in the joined cell and states deep in a bare slab's gap)"], "bonding": "shortest distance across 1.77 Å (Ge–O, the film's atom first); contacts within 1.17 times their covalent radii and 0.7 Å of both atoms' shortest: Ge–O 3.8 per nm² at 1.77 Å", "structure": {"cell_A": [[6.724, 0.0, 0.0], [-0.148, 7.8, 0.0], [0.0, 0.0, 64.0]], "symbols": "Bi Bi O O O O O O O Bi Bi Bi Bi O O O O O O O Bi Bi Bi Bi O O O O O O O Bi Bi Bi Bi O O O O O O O Bi Bi Bi Bi O O O O O O O Bi Bi Bi Bi O O O O O O O Bi Bi Bi Bi O O O O O O O Bi Bi Bi Bi O O O O O O O Bi Bi Ge Ge Ge Ge Ge Ge Ge Ge Ge Ge Ge Ge Ge Ge H Ge Ge Ge Ge Ge Ge Ge Ge Ge Ge Ge Ge Ge Ge H Ge Ge Ge Ge Ge Ge Ge Ge Ge Ge Ge Ge Ge Ge H Ge Ge Ge Ge Ge Ge Ge Ge Ge Ge Ge Ge Ge Ge H", "substrate_atoms": 88, "positions_from_the_learned_potential_A": [[3.3, 3.6, 6.77], [3.48, 7.55, 7.22], [1.49, 3.56, 7.55], [1.53, 7.55, 7.63], [4.01, 5.3, 7.83], [4.08, 1.95, 7.88], [3.84, 7.51, 9.34], [6.39, 1.36, 9.55], [6.33, 5.86, 9.6], [0.89, 3.57, 9.72], [4.42, 1.68, 10.04], [4.35, 5.53, 9.99], [0.99, 7.56, 9.79], [2.36, 5.21, 10.28], [2.41, 1.96, 10.34], [5.02, 3.61, 10.49], [4.62, 1.3, 12.07], [4.54, 5.96, 12.01], [0.73, 3.4, 12.12], [0.77, 0.0, 12.36], [1.92, 5.63, 13.06], [5.54, 3.61, 13.09], [1.9, 1.75, 13.25], [5.37, 7.53, 13.28], [-0.06, 5.36, 13.98], [6.68, 1.96, 14.2], [2.71, 7.23, 14.32], [2.71, 4.07, 14.34], [2.37, 1.75, 15.81], [4.98, 3.38, 15.93], [5.03, 0.18, 16.1], [6.13, 5.58, 16.35], [2.94, 3.7, 16.4], [2.87, 7.6, 16.4], [6.48, 1.82, 16.44], [0.86, 7.23, 16.69], [0.91, 4.03, 16.87], [3.52, 5.65, 16.98], [3.17, 3.34, 18.46], [3.17, 0.18, 18.47], [5.94, 5.45, 18.6], [5.95, 2.05, 18.81], [0.37, 7.68, 19.51], [3.99, 5.66, 19.55], [0.35, 3.8, 19.7], [3.97, 1.78, 19.74], [5.12, 7.41, 20.44], [5.13, 4.0, 20.65], [1.32, 1.47, 20.78], [1.17, 6.12, 20.79], [0.82, 3.8, 22.27], [3.43, 5.43, 22.38], [3.48, 2.23, 22.56], [4.58, 7.63, 22.8], [1.4, 5.75, 22.85], [1.47, 1.85, 22.85], [4.94, 3.87, 22.9], [6.19, 1.48, 23.14], [6.09, 6.07, 23.32], [1.98, 7.7, 23.43], [1.63, 5.38, 24.91], [1.63, 2.23, 24.92], [4.39, 7.5, 25.05], [4.4, 4.1, 25.27], [5.7, 1.92, 25.96], [2.45, 7.71, 26.0], [5.53, 5.85, 26.16], [2.43, 3.83, 26.19], [3.72, 1.67, 27.1], [3.66, 6.06, 27.24], [6.61, 3.48, 27.18], [6.61, 0.34, 27.11], [5.99, 5.84, 28.81], [2.01, 7.48, 28.76], [2.02, 4.31, 28.87], [3.36, 1.86, 29.24], [0.11, 0.0, 29.19], [0.02, 3.91, 29.23], [3.47, 5.9, 29.37], [4.7, 3.55, 29.47], [4.78, 0.35, 29.7], [0.6, 1.98, 29.97], [0.26, 7.53, 31.34], [0.21, 4.17, 31.35], [1.75, 1.96, 33.19], [1.62, 5.85, 33.35], [6.68, 1.89, 32.14], [6.41, 5.85, 32.57], [0.78, 3.85, 55.69], [1.94, 1.91, 54.86], [1.93, 1.91, 52.42], [6.41, 1.92, 51.55], [6.41, 1.92, 49.1], [0.76, 3.88, 48.23], [0.77, 3.87, 45.78], [1.92, 1.93, 44.92], [1.92, 1.92, 42.47], [6.4, 1.93, 41.6], [6.38, 1.93, 39.17], [0.76, 3.88, 38.32], [0.7, 3.87, 35.9], [1.9, 1.96, 34.99], [0.79, 3.85, 57.23], [0.71, 7.75, 55.69], [1.86, 5.81, 54.86], [1.86, 5.81, 52.42], [6.34, 5.82, 51.55], [6.33, 5.82, 49.1], [0.69, 7.78, 48.23], [0.69, 7.77, 45.78], [1.85, 5.83, 44.92], [1.85, 5.82, 42.47], [6.33, 5.83, 41.6], [6.31, 5.83, 39.16], [0.83, 0.0, 38.31], [0.77, 0.01, 35.9], [1.85, 5.85, 35.13], [0.72, 7.75, 57.23], [4.11, 5.8, 55.69], [5.26, 3.86, 54.86], [5.26, 3.86, 52.42], [3.01, 3.87, 51.55], [3.01, 3.87, 49.1], [4.09, 5.83, 48.23], [4.09, 5.82, 45.78], [5.25, 3.88, 44.92], [5.25, 3.87, 42.47], [3.0, 3.88, 41.6], [3.02, 3.88, 39.14], [4.09, 5.85, 38.22], [4.19, 5.86, 35.76], [5.28, 3.9, 34.76], [4.12, 5.8, 57.23], [4.18, 1.9, 55.69], [5.19, 7.76, 54.86], [5.18, 7.76, 52.42], [2.94, 7.77, 51.55], [2.93, 7.77, 49.1], [4.16, 1.93, 48.23], [4.16, 1.92, 45.78], [5.17, 7.78, 44.92], [5.17, 7.77, 42.47], [2.93, 7.78, 41.6], [2.94, 7.78, 39.14], [4.15, 1.95, 38.21], [4.22, 1.95, 35.73], [5.35, 0.04, 34.75], [4.19, 1.9, 57.23]], "relaxed_positions_A": [[3.3, 3.6, 6.77], [3.48, 7.55, 7.22], [1.49, 3.56, 7.55], [1.53, 7.55, 7.63], [4.01, 5.3, 7.83], [4.08, 1.95, 7.88], [3.84, 7.51, 9.34], [6.39, 1.36, 9.55], [6.33, 5.86, 9.6], [0.89, 3.57, 9.72], [4.42, 1.68, 10.04], [4.35, 5.53, 9.99], [0.99, 7.56, 9.79], [2.36, 5.21, 10.28], [2.41, 1.96, 10.34], [5.02, 3.61, 10.49], [4.62, 1.3, 12.07], [4.54, 5.96, 12.01], [0.73, 3.4, 12.12], [0.77, 0.0, 12.36], [1.92, 5.63, 13.06], [5.54, 3.61, 13.09], [1.9, 1.75, 13.25], [5.37, 7.53, 13.28], [-0.06, 5.36, 13.98], [6.68, 1.96, 14.2], [2.71, 7.23, 14.32], [2.71, 4.07, 14.34], [2.37, 1.75, 15.81], [4.98, 3.38, 15.93], [5.03, 0.18, 16.1], [6.13, 5.58, 16.35], [2.94, 3.7, 16.4], [2.87, 7.6, 16.4], [6.48, 1.82, 16.44], [0.86, 7.23, 16.69], [0.91, 4.03, 16.87], [3.52, 5.65, 16.98], [3.17, 3.34, 18.46], [3.17, 0.18, 18.47], [5.94, 5.45, 18.6], [5.95, 2.05, 18.81], [0.37, 7.68, 19.51], [3.99, 5.66, 19.55], [0.35, 3.8, 19.7], [3.97, 1.78, 19.74], [5.12, 7.41, 20.44], [5.13, 4.0, 20.65], [1.32, 1.47, 20.78], [1.17, 6.12, 20.79], [0.82, 3.8, 22.27], [3.43, 5.43, 22.38], [3.48, 2.23, 22.56], [4.58, 7.63, 22.8], [1.4, 5.75, 22.85], [1.47, 1.85, 22.85], [4.94, 3.87, 22.9], [6.19, 1.48, 23.14], [6.09, 6.07, 23.32], [1.98, 7.7, 23.43], [1.63, 5.38, 24.91], [1.63, 2.23, 24.92], [4.39, 7.5, 25.05], [4.4, 4.1, 25.27], [5.7, 1.92, 25.96], [2.45, 7.71, 26.0], [5.53, 5.85, 26.16], [2.43, 3.83, 26.19], [3.75, 1.66, 27.06], [3.64, 6.03, 27.17], [6.7, 3.22, 27.35], [6.56, 0.21, 26.9], [5.89, 5.85, 28.68], [2.09, 7.58, 28.59], [1.88, 4.53, 28.84], [3.29, 1.87, 29.22], [0.06, 0.09, 29.09], [-0.03, 4.0, 29.3], [3.43, 6.04, 29.32], [4.72, 3.48, 29.56], [4.63, 0.41, 29.84], [0.68, 2.22, 30.26], [0.16, 7.71, 31.59], [0.04, 4.52, 31.39], [1.46, 2.13, 33.4], [1.44, 5.95, 33.59], [6.49, 1.96, 32.13], [6.28, 6.05, 32.69], [0.49, 3.99, 55.9], [1.64, 2.05, 55.07], [1.64, 2.05, 52.63], [6.11, 2.06, 51.76], [6.11, 2.06, 49.31], [0.46, 4.02, 48.44], [0.47, 4.01, 45.99], [1.62, 2.07, 45.12], [1.62, 2.06, 42.67], [6.1, 2.07, 41.81], [6.07, 2.07, 39.37], [0.44, 4.02, 38.52], [0.34, 4.02, 36.11], [1.55, 2.11, 35.16], [0.49, 3.99, 57.44], [0.41, 7.89, 55.9], [1.57, 5.95, 55.07], [1.56, 5.95, 52.63], [6.04, 5.96, 51.76], [6.03, 5.96, 49.31], [0.39, 7.92, 48.44], [0.39, 7.91, 45.99], [1.55, 5.97, 45.12], [1.55, 5.96, 42.67], [6.03, 5.97, 41.81], [6.03, 5.98, 39.37], [0.52, 0.16, 38.5], [0.42, 0.15, 36.09], [1.53, 5.99, 35.35], [0.42, 7.89, 57.44], [3.81, 5.94, 55.9], [4.96, 4.0, 55.07], [4.96, 4.0, 52.63], [2.72, 4.01, 51.76], [2.71, 4.01, 49.31], [3.79, 5.97, 48.44], [3.79, 5.96, 45.99], [4.95, 4.02, 45.12], [4.95, 4.01, 42.67], [2.71, 4.02, 41.81], [2.71, 4.03, 39.35], [3.79, 5.99, 38.47], [3.87, 6.01, 36.02], [4.9, 4.07, 34.94], [3.82, 5.94, 57.44], [3.88, 2.04, 55.9], [4.89, 7.9, 55.07], [4.89, 7.9, 52.63], [2.64, 7.91, 51.76], [2.63, 7.91, 49.31], [3.86, 2.07, 48.44], [3.87, 2.06, 45.99], [4.87, 7.92, 45.12], [4.88, 7.91, 42.67], [2.63, 7.92, 41.81], [2.63, 7.93, 39.35], [3.84, 2.09, 38.42], [3.88, 2.1, 35.95], [4.97, 0.16, 34.92], [3.89, 2.04, 57.44]], "largest_force_eV_per_A": 0.07}, "notes_on_the_results": {"warnings": ["Bi₄O₇'s bare levels, and so the dipole, are those of its partly filled plane, and may be far from a real surface's. So may the line-up, where the crystals hardly bond.", "The slab of Ge carries a field, by which its levels are put 0.14 eV higher at the interface than in its middle. The values are less sure for that.", "Alone, the slab of Ge has states deep in its gap, as a face that isn't fully reconstructed does. Its bare levels, the dipole and the work may therefore be far from a real surface's, and so may the line-up where the crystals hardly bond.", "The joined cell has next to no gap in r²SCAN, so the offsets depend on how the states there are filled.", "The joined cell has rearranged, moving an atom of O in Bi₄O₇ by 2.5 Å, and another search could end elsewhere.", "The crystals have begun to react or mix, and the values include that. These atoms have lost at least half of their shortest bonds to their own crystal, and are bonded to the other: 2 O of Bi₄O₇ (from Bi to Ge)."]}, "run_times": ["structure search with the learned potential PET-MAD and D3 (148 atoms): 421 s on 16 vCPUs (AMD EPYC).", "r²SCAN+rVV10 potentials and edges of a bulk crystal in our DFT code, 2 runs (2 to 22 atoms): 3 to 9 s each on 16 vCPUs (AMD EPYC).", "HSE06 band edges of a bulk crystal in our DFT code (22 atoms): 31 s on 60 vCPUs (AMD EPYC).", "HSE06 band edges of a bulk crystal in our DFT code (2 atoms): 4 s on 16 vCPUs (AMD EPYC).", "r²SCAN+rVV10 relaxation of a slab in our DFT code, 5 runs (60 to 148 atoms): 92 to 1,859 s each on 16 vCPUs (AMD EPYC, Intel Xeon).", "r²SCAN+rVV10 single point of a slab in our DFT code, 2 runs (148 atoms): 208 to 210 s each on 60 vCPUs (Intel Xeon).", "r²SCAN+rVV10 single point of a slab in our DFT code, 3 runs (60 to 88 atoms): 66 to 135 s each on 16 vCPUs (AMD EPYC, Intel Xeon)."]}